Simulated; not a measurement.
{"formula": "Cs2Ag2Cd", "space_group": "R-3m", "property": "magnetic ground state among collinear orders", "method": {"name": "r²SCAN+rVV10", "program": "dft", "known_error": "On metals with no moment on V to Ni or in an f shell in our tests, it told rightly whether a magnet has a net moment or is an antiferromagnet in 4 of 7, gave moments to 7 of 18 that have no magnetic order, and made weak magnets' moments several times too large. Its competing phases and elements may have used any of our builds. Put on one zero, their energies agreed within 0.13 meV per atom in nine of ten, but about one magnetic run in fifty ended in another state."}, "notes": ["The polarisation is averaged over about 0.1 eV."], "caution": "Some of these results are doubtful; see the notes after them.", "values": {"magnetic_order": "ferromagnetic", "kind_of_order_is_decided_in_this_method": false, "net_moment_μB_per_formula_unit": 0.29, "magnetisation_T": 0.015, "spin_polarisation_at_fermi_level_percent": 4, "list_of_orders": [{"order": "parallel spins", "energy_meV_per_magnetic_atom": -3.8}, {"order": "no moments", "energy_meV_per_magnetic_atom": 0}]}, "structure": {"cell": {"a": 4.863, "c": 33.589}, "sites": [["Cs", "6c", 0, 0, 0.4248], ["Ag", "6c", 0, 0, 0.3231], ["Cd", "3a", 0, 0, 0]], "relaxed_in": "r²SCAN+rVV10", "starting_structure": "a guess, made by putting other elements into another crystal's structure, and relaxing or resizing it with learned potentials"}, "ground_state": {"method": "r²SCAN+rVV10", "program": "dft", "energy_above_hull_meV_per_atom": 31}, "notes_on_the_results": {"notes": ["By their coarse meshes of k-points, the list's energies can be several meV off.", "The magnetic order is undecided, since no order with opposed spins was tried. The values are for parallel spins. The moment lies between the atoms. DFT often gives a metal weak moments that the real one lacks, so this one's may not be real.", "This is the lowest state found from two collinear starts. The list's distances and energies, per Cs, are from rougher runs with fewer k-points, on the structure relaxed from parallel spins. With the two compared states relaxed and with the full k-points, the best other state lies 2.5 meV per Cs higher. Most of the moment lies outside the spheres of the atoms that count as magnetic, so these energies aren't couplings between those atoms' spins."]}}